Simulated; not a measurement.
{"formula": "Mg3Cu2Ga", "space_group": "Fd-3m", "property": "Bader charges", "method": {"name": "r²SCAN, with Bader's analysis of the density", "program": "our DFT code", "known_error": "In our tests on over 100 crystals, our DFT code's and VASP's mean charges of an element differed by 0.01 e in the median, and by about 0.3 e at most, in perchlorates, where our DFT code's match a calculation with all the electrons."}, "notes": ["A Bader charge is not an oxidation state: in a salt it's usually smaller, and in an alloy it also counts how the atoms share the space.", "Our own script averages the atoms' charges, and gives any maximum of the density on a bond between two like atoms of a non-metal or metalloid to those atoms.", "Electrons between the atoms, as in an electride, count as an atom's unless the density has a maximum there."], "values": {"mean_charges_e": {"Mg": 1.41, "Cu": -1.79, "Ga": -0.64}, "mean_basin_volumes_Å3": {"Mg": 8.0, "Cu": 27.6, "Ga": 19.3}}, "structure": {"origin_choice": 2, "cell": {"a": 11.64}, "sites": [["Mg", "48f", 0.4276, 0.125, 0.125], ["Cu", "32e", 0.207, 0.207, 0.207], ["Ga", "16c", 0, 0, 0]], "relaxed_in": "r²SCAN", "starting_structure": "a guess, made by putting other elements into another crystal's structure, and relaxing or resizing it with learned potentials"}, "ground_state": {"method": "r²SCAN", "program": "our DFT code", "energy_above_hull_meV_per_atom": 0, "magnetic_order": "none"}, "run_times": {"this_property": ["Our DFT code, r²SCAN single point with Bader charges (24 atoms, 6×6×6 k-mesh): 81 s on 4 vCPUs (Intel Xeon)."]}}